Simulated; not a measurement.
{"film": "amorphous In–Ga oxide (In:Ga = 1:2)", "defect": "one F in place of an O", "series": "F atoms in place of O in amorphous In–Ga oxide (In:Ga = 1:2), from site to site", "method": "Plane-wave PAW DFT in our DFT code, at the one k-point (¼, ¼, ¼) and at the film's own fixed lattice. r²SCAN found the structures, with the middle of a smooth cutoff at 330 eV in the searches and then at 540 eV. HSE06, DD-PBE0 and HISS are single points at those structures, at 510 eV. DD-PBE0 has 1/ε∞ = 0.284 of exact exchange, by the film's calculated ε∞, and HISS is a double range-separated hybrid. An even number of electrons was relaxed without spin, and then tested for a lower magnetic state in r²SCAN, but not in the hybrids. \"HSE06, relaxed\" is no single point, but has each structure converged again in HSE06. At each charge DFT relaxed starting structures about the site. Where a first round of those gave a form of the wanted sort, with an even number of electrons, a learned potential proposed more. The lowest form of that sort was taken, which needn't be the lowest in the cell. Where hops were searched, it then settled, step by step, into any lower minimum that it reaches with its charge kept, either over less than 0.2 eV or, if that minimum is no hop away, by a way no higher than its lowest hop. The film wasn't annealed about it. At +1 it's the ion F⁻ at the chosen O's site, or within 2.5 Å of it. At −1, r²SCAN searched for a form that traps two further electrons on metals, of which one lies within 4.2 Å of that site or of the ion. Where there is none, or the level (+1/−1) lies over the conduction edge, it's a shallow donor as far as this search shows, and any such trap is at most metastable. Its starts had the ion at or beside its site, so that form and level are for an ion that has had no time to diffuse away. Parting into a neutral vacancy and a distant ion is often lower, and is estimated apart, where both were calculated. That adds the vacancy's formation energy to that of the added ion that is its cell's lowest in r²SCAN, with no interaction or barrier. Charge 0 wasn't searched, since all three traps of one electron that we tested gave it to the band in a larger cell. A hop moves the defect by over 1.5 Å, or changes which anions are bonded to each other. It keeps its charge all the way, and in r²SCAN has a barrier back of at least 0.15 eV. Ways on which the charge leaves for a band weren't aimed at, and don't count. A move of under 2.5 Å counts only if the ion both loses a metal and gains one. Changing places with an O was hardly searched. A hop may only cross the void that it's in, and leaving that can take several times as much, so the lowest doesn't show how mobile it is. Its hops were aimed at places between the film's atoms. Most leave its own site vacant, though an O may move in. Those by way of a second vacancy, which may be far lower, weren't searched. A hop's barrier is r²SCAN's highest saddle over the start, with no zero-point energy or correction for images. Where it has several, those within 0.1 eV of that one were tested too, and some lower ones, as where its prefactor is large. Its rate adds the waiting time over any of them that lengthens the wait by a quarter or more in some method. An untested one may still be the slowest. A rate is along that one way, and counts no time in any minimum but the start. A hop's end may fall further. A single hop may be undone, so these aren't the activation energies of diffusion. Climbing-image nudged elastic bands (NEBs) ran towards the likeliest neighbouring minima. A saddle was sought at each hump, and any that converged was relaxed down both sides, until saddles, or NEBs with no hump, joined the two ends, or a few rounds had run. The lowest hops found are given, with each sort of end in turn. Rates are from harmonic transition-state theory with quantum modes and no thermal expansion, times Skodje and Truhlar's tunnelling factor for a parabolic barrier. A prefactor is one saddle's rate divided by exp(−barrier/kT), so it includes the zero-point energy, which the barrier leaves out. Every method's rate has r²SCAN's prefactor, in which any other mode within 15 cm⁻¹ of zero counts as 15. The modes are the whole cell's, at the lower cutoff. Structures and charges are r²SCAN's. A way that was still unjoined after a few rounds of NEBs was dropped, unless those put it under every joined hop, in which case more were run. In, Ga and Zn count as bonded to O, F or N within 2.65, 2.35 and 2.5 Å, and to Cl within 0.35 more. Two anions are bonded within 2.1 Å, or 2.3 with Cl. A metal's count of O leaves out an added O₂. Its bond to O is broken or made if it passes that length by 0.15 Å on both sides.", "film's_making": "The film is modelled by 8 cubic, periodic and stoichiometric cells of 180 atoms, with no surface and no hydrogen of their own. A learned potential cooled each from a melt, at 10 K/ps from 1,900 to 700 K, at no pressure. r²SCAN relaxed the cells to zero pressure, though a cube keeps a shear stress of about 1 GPa, and aged them: it put a vacancy (neutral, and +2) or a proton at each O, or a hydride beside each metal atom, relaxed, undid that and relaxed again, and kept any form that was over 0.04 eV lower with no O–O or metal–metal bond. A wider search can still find lower ones. A sputtered or ALD film isn't made so, and its structure may differ.", "known_errors": "At 14 sites of seven such defects in two compositions, r²SCAN's search was repeated with about twice the starts and paths. Two, of F and Cl in an O's place, found lower starts and hadn't ended. Of the others' 14 lowest barriers, eight stayed within 0.05 eV, and six fell, by 3 to 23%, so a lower hop is often missed. Converged again in cells four times as large, in r²SCAN at the lower cutoff, 13 barriers moved by 0.06 eV (root mean square; 4% of their mean), and one of them by about 20%. Another, which moves 26 atoms, didn't converge there. At the same structures, 94 r²SCAN barriers, none of them O₂'s, differed in VASP by 0.05 eV (root mean square; 4% of their mean), and the oxide ion's by 9%. Against the RPA at the same structures, 131 barriers of F, Cl, N₂ and the oxide ion differed by 8% in r²SCAN, 4% in HSE06, 5% in DD-PBE0 and 14% in HISS (root mean squares, over their mean of 1.3 eV). These defects' prefactors weren't tested, and nor was the harmonic approximation.", "lab_check": "We know of no measured barrier or rate that is surely this defect's, so these values are unchecked.", "cell": {"atoms": "In24 Ga48 O108", "side_Å": 13.1, "film's_density_g/cm³": 5.82}, "site": "cell 4, site 120 (Ga3), an O that was chosen at random, apart from its cell's others", "charges": [{"charge": "+1", "start": {"it_is": "a fluoride ion", "its_anions": [{"atom": "F", "its_metals_(and_how_many_O_each_has)": "Ga at 1.98 Å (4 O), Ga at 1.98 Å (3 O)", "Bader_charge_e": -0.79}]}, "search": "18 relaxations at neighbouring places, 17 NEBs and 15 saddles, some of which may be the same", "hops": [{"hop": "F moves to another place", "its_move_Å": 1.56, "its_metals": {"kept": "Ga", "lost": "Ga", "gained": "Ga2"}, "from_its_site_at_the_start_and_the_end_Å": [0.4, 1.7], "an_O_ends_within_1_Å_of_where_it_was": false, "saddles_on_the_way": 1, "film's_change": {"furthest_move": "O by 1.79 Å", "move_over_0.5_Å": "5 O and 1 F", "bonds_broken": "1 In–O and 2 Ga–O", "bonds_made": "2 Ga–O"}, "saddle": {"its_unstable_mode_moves_most": "O", "its_anions": [{"atom": "F", "its_metals_(and_how_many_O_each_has)": "Ga at 1.93 Å (3 O), Ga at 2.00 Å (4 O)", "Bader_charge_e": -0.79}], "moving_O's_metals": "Ga at 1.81 Å (4 O), Ga at 1.82 Å (4 O)", "atoms_within_3.5_Å_of_the_moving_O_xyz": "O 0.00 0.00 0.00; Ga 0.82 1.24 -1.04; Ga -0.80 -1.63 0.23; F -2.27 0.76 -0.61; Ga -1.51 1.71 0.97; O -0.55 -0.66 2.44; O 0.10 2.63 -0.09; O 0.83 -2.56 0.37; Ga 2.35 -1.41 0.47; O 2.37 -0.12 1.77; O -1.41 -2.17 -1.50; O -0.16 1.50 -2.68; O 2.53 0.98 -1.49; Ga -1.88 1.02 -2.48; Ga 1.12 -0.42 3.13; O -2.20 -2.36 1.24; O -0.68 2.33 2.48", "imaginary_wavenumber_cm⁻¹": 154}, "end": {"it_is": "a fluoride ion", "its_anions": [{"atom": "F", "its_metals_(and_how_many_O_each_has)": "Ga at 2.03 Å (3 O), Ga at 2.13 Å (4 O), Ga at 2.13 Å (4 O)", "Bader_charge_e": -0.79}]}, "end_over_the_start_eV": {"r²SCAN": 0.25, "HSE06": 0.22, "DD-PBE0": 0.21, "HISS": 0.2, "HSE06, relaxed": 0.22}, "barrier_eV": {"r²SCAN": 0.77, "HSE06": 0.75, "DD-PBE0": 0.74, "HISS": 0.69, "HSE06, relaxed": 0.75}, "barrier's_range_across_methods": {"eV": 0.09, "percent_of_their_mean": 12}, "zero-point_change_eV": 0.0, "rates": {"100 °C": {"prefactor_THz": 6.1, "log10_of_the_rate_per_second": {"r²SCAN": 2.3, "HSE06": 2.7, "DD-PBE0": 2.8, "HISS": 3.5, "HSE06, relaxed": 2.7}, "range_in_decades": 1.1}, "250 °C": {"prefactor_THz": 6.7, "log10_of_the_rate_per_second": {"r²SCAN": 5.4, "HSE06": 5.6, "DD-PBE0": 5.7, "HISS": 6.2, "HSE06, relaxed": 5.6}, "range_in_decades": 0.8}, "400 °C": {"prefactor_THz": 7.0, "log10_of_the_rate_per_second": {"r²SCAN": 7.0, "HSE06": 7.3, "DD-PBE0": 7.3, "HISS": 7.7, "HSE06, relaxed": 7.3}, "range_in_decades": 0.6}}}], "barriers_of_the_other_hops_that_were_found,_in_r²SCAN_at_the_lower_cutoff_eV": [2.54, 2.99, 3.08, 3.11, 3.47], "notes": ["r²SCAN's search also met a minimum 0.62 eV under the start, with the defect 4.0 Å away and 10 of the atoms moved by over 0.5 Å."]}], "note_on_the_runs": "A run of rough relaxations has up to four, with the time of all and the steps of the longest.", "run_times": ["rough r²SCAN relaxations of a search, in our DFT code, 5 runs (180 atoms): 552 to 806 s each on 4 vCPUs (AMD EPYC).", "rough r²SCAN bands, with their saddles and descents, in our DFT code, 17 runs (180 atoms): 208 to 4,348 s each on 4 vCPUs (AMD EPYC, AMD EPYC 9755, Intel Xeon).", "r²SCAN saddle search and single point, in our DFT code (180 atoms): 369 s on 8 vCPUs (AMD EPYC 9755).", "single points in HSE06, DD-PBE0, HISS, with the search for lower states, in our DFT code, 2 runs (180 atoms): 41 to 45 s each on one H100.", "HSE06 saddle search and single point, in our DFT code (180 atoms): 31 s on one H100.", "r²SCAN relaxation and single point, in our DFT code (180 atoms): 257 s on 8 vCPUs (AMD EPYC 9755).", "HSE06 relaxation and single point, in our DFT code (180 atoms): 26 s on one H100.", "the whole cell's rough r²SCAN force constants, by finite differences, in our DFT code, 2 runs (180 atoms): 234 to 235 s each on one H100."]}